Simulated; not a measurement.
{"property": "how strain changes a hop's barrier", "host": "zinc-blende InP", "formula": "InP", "defect": "an interstitial F", "symbol": "F_i", "charges": [-1], "method": "Plane-wave PAW DFT, as the runs below name it.", "no_result": "The saddle search stopped at step 2 on a point that it couldn't confirm as either a saddle or a minimum.", "run_times": ["r²SCAN relaxation and search for lower states of the perfect supercell, in the DFT code (256 atoms): 238 s on 32 vCPUs (AMD EPYC).", "r²SCAN relaxation and search for lower states, in the DFT code (257 atoms): 233 s on 32 vCPUs (AMD EPYC).", "r²SCAN relaxations and searches for lower states under strain of the perfect supercell, in the DFT code, 3 runs (256 atoms): 348 to 642 s each on 32 vCPUs (AMD EPYC).", "r²SCAN relaxations and searches for lower states under strain, in the DFT code (257 atoms): 1,702 s on 32 vCPUs (AMD EPYC).", "r²SCAN saddle search and search for lower states, in the DFT code, 2 runs: 448 to 480 s each on 32 vCPUs (AMD EPYC)."]}